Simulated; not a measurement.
{"material": "Fm-3m TiN(100) on Pa-3 RuTe₂(100)", "family": "metals on semiconductors and insulators", "design": {"substrate": "RuTe2", "film": "TiN", "fit": 1}, "method": "One abrupt interface between two stoichiometric slabs in vacuum, at 0 K, with the film strained to the substrate. Indices are on the axes of each space group's standard setting. Each crystal was relaxed beforehand in r²SCAN+rVV10 in VASP. The learned potential PET-MAD ranked its faces and endings, and with D3 chose the arrangement, and but for magnetic metals and some other magnets set the film's thinning and inner displacements and each slab's far face, which DFT holds as they are. r²SCAN+rVV10 in our DFT code (PAW, 480 eV, dipole correction) relaxed up to 6 Å on each side of the interface, and the same atoms of each slab alone, for up to three pairs of endings. The values are those of the pair with the highest work of separation less the cost of its two cuts, which is the potential's less what the bare slabs gain in DFT. Band edges are those of the unstrained bulk crystals in HSE06, plus any spin–orbit shift from r²SCAN in VASP, lined up by the atoms' potentials in each slab's middle, and followed to the interface along any field there.", "check_against_measurements": {"summary": "The barriers were compared with published measurements on 249 pairs, whatever face was measured and with a pair's two barriers related by its measured gap, and were 0.45 eV off for electrons and 0.53 for holes (root mean square), with the largest misses on wide gaps. Their differences between two substrates under one metal beat predicting none, though for electrons only narrowly without the gaps of over 5 eV, but those between two metals on one substrate didn't: they were 0.44 eV off against 0.38, though 70% of those measured at 0.2 eV or more had the right sign. The works were compared with those of 62 pairs, mostly from liquid drops on ceramics or glass and then raised by 28% (the median by which the solid metals' calculated surface energies exceed their liquids' measured surface tensions), and were 0.76 J/m² too high on average, most of all on nitrides, SiC and diamond, and their differences were worse than predicting none (1.04 against 0.54 J/m²). The dipole is unchecked. Where two metals' barriers were calculated to differ by 0.65 eV or more, the measured difference was typically a third of that, so a ranking of metals is the calculation's, and may not hold in real contacts. The 25 electron barriers that were calculated at 0.6 eV or less, with 1.5 eV or more for holes, were 0.5 eV too low on average. About a fifth of the library was added after this comparison: most of its magnets, ordered alloys and semimetals, every crystal of over 24 atoms, and those with Pr, Nd or a noble gas. Eleven electron barriers with those metals, seven of them Cr's, were then 0.77 eV off, or 0.43 without Cr on BN, which was 2.2 eV too low. Three more were stopped unfinished.", "properties": {"electron barrier": {"bar": "missed, with an error in a change of substrate of 0.63 eV, against a bar of 0.40 and 1.31 for predicting no change", "least_change_taken_as_resolved": "0.65 eV"}, "hole barrier": {"bar": "missed, with an error in a change of substrate of 0.80 eV, against a bar of 0.40 and 1.71 for predicting no change", "least_change_taken_as_resolved": "0.8 eV"}}, "failed": {"a barrier's change between two metals on one substrate": "an error of 0.44 eV, against a bar of 0.40 and 0.38 for predicting no change", "work of separation": "an error in a change of 1.04 J/m², against a bar of 0.45 and 0.54 for predicting no change"}}, "known_limit": "Against measurements of liquid metals on crystals with a gap, this method's works of separation did worse than predicting no change. They are those of ideal, clean faces, and can be many times the measured ones, above all on diamond, SiC and nitrides.", "warnings": ["Nothing tests how far the two crystals would react in time, or whether this interface could be grown. Other faces, endings or oxygen contents can give very different values."], "caution": "Some of these results are doubtful; see the notes after them.", "substrate": {"formula": "RuTe2", "space_group": "Pa-3", "lattice_lengths_A": [6.417, 6.417, 6.417], "face": "(100)", "cells_in_the_ending": 1, "outer_planes_before_relaxing": "Te₂, Ru₂ at 0.8 Å, Te₂ at 1.6 Å", "on_the_relaxed_bare_face": "each element's outermost atom lies at a depth of 0.0 Å for Te and 0.9 Å for Ru", "hse06_gap_eV": 0.7, "r2scan_rvv10_gap_without_spin_orbit_coupling_eV": 0.26, "spin_orbit_coupling_included": true, "bare_ionisation_energy_eV": 5.64, "bare_electron_affinity_eV": 4.94}, "film": {"formula": "TiN", "space_group": "Fm-3m", "lattice_lengths_A": [4.233, 4.233, 4.233], "face": "(100)", "cells_in_the_ending": 1, "outer_planes_before_relaxing": "TiN, TiN at 2.1 Å", "on_the_relaxed_bare_face": "each element's outermost atom lies at a depth of 0.0 Å for N and 0.2 Å for Ti", "note": "The lattice lengths are the unstrained crystal's, and the bare levels the strained film's.", "bare_work_function_eV": 2.84}, "fit": "9 cells of TiN(100) on 2 of RuTe₂(100), with [01-1] along [011], in 82.4 Å² and 192 atoms; the film is strained by +1.1% and +1.1% in the plane and −0.2% along its normal", "values": {"electron_barrier_eV": -0.35, "hole_barrier_eV": 1.05, "work_of_separation_J_per_m2": 0.77, "shortest_distance_across_A": 2.92, "interface_dipole_eV": -1.75}, "standard_errors": {"electron_barrier_eV": 0.35, "hole_barrier_eV": 0.35, "interface_dipole_eV": 0.35}, "definitions": {"electron_barrier_eV": "The substrate's conduction edge less the Fermi level.", "hole_barrier_eV": "The Fermi level less the substrate's valence edge.", "work_of_separation_J_per_m2": "The energy to part the interface into two relaxed slabs, with the film still strained.", "shortest_distance_across_A": "The shortest distance between an atom of the substrate and one of the film.", "interface_dipole_eV": "How far joining raises the film's levels against the substrate's, from where a common vacuum level puts them.", "standard_errors": "Rough allowances for tied endings, a field in a slab, charge in r²SCAN's bands or a semimetal's gap on the k-mesh. They aren't statistical, and leave out the method's own error."}, "search": ["the learned potential PET-MAD, with D3's dispersion, relaxed 32 placings, and has a work of separation of 0.90 J/m² for this one", "RuTe₂ ends, before relaxing and in one cell of its face, in Te₂, Ru₂ at 0.8 Å, Te₂ at 1.6 Å", "TiN ends, before relaxing and in one cell of its face, in TiN, TiN at 2.1 Å"], "other_endings": [], "bonding": "shortest distance across 2.92 Å (Ti–Te, the film's atom first); contacts within 1.17 times their covalent radii and 0.7 Å of both atoms' shortest: Ti–Te 4.9 per nm² at 2.92–3.04 Å", "structure": {"cell_A": [[6.417, 6.417, 0.0], [-6.417, 6.417, 0.0], [0.0, 0.0, 48.0]], "symbols": "Te Te Ru Ru Te Te Te Te Ru Ru Te Te Te Te Ru Ru Te Te Te Te Ru Ru Te Te Te Te Ru Ru Te Te Te Te Ru Ru Te Te Te Te Ru Ru Te Te Te Te Ru Ru Te Te Te Te Ru Ru Te Te Te Te Ru Ru Te Te Te Te Ru Ru Te Te Te Te Ru Ru Te Te Te Te Ru Ru Te Te Te Te Ru Ru Te Te Ti N Ti N Ti N Ti N Ti N Ti N Ti N Ti N Ti N Ti N Ti N Ti N Ti N Ti N Ti N Ti N Ti N Ti N Ti N Ti N Ti N Ti N Ti N Ti N Ti N Ti N Ti N Ti N Ti N Ti N Ti N Ti N Ti N Ti N Ti N Ti N Ti N Ti N Ti N Ti N Ti N Ti N Ti N Ti N Ti N Ti N Ti N Ti N Ti N Ti N Ti N Ti N Ti N Ti N", "substrate_atoms": 84, "positions_from_the_learned_potential_A": [[4.05, 5.57, 6.94], [-0.86, 8.78, 6.94], [6.34, 6.48, 7.91], [-3.14, 9.69, 7.91], [-4.03, 7.26, 8.49], [0.81, 4.05, 8.48], [4.04, 4.05, 10.17], [-0.83, 7.26, 10.18], [-0.01, 3.21, 10.96], [-3.2, 6.41, 10.96], [2.39, 2.39, 11.78], [0.81, 5.6, 11.78], [4.02, 5.6, 13.36], [-0.81, 8.81, 13.36], [0.0, 0.0, 14.17], [3.21, 3.21, 14.17], [-4.02, 7.23, 14.98], [0.81, 4.02, 14.98], [4.02, 4.02, 16.57], [-0.81, 7.23, 16.57], [0.0, 3.21, 17.38], [-3.21, 6.42, 17.38], [2.39, 2.39, 18.19], [0.81, 5.6, 18.19], [4.02, 5.6, 19.77], [-0.81, 8.81, 19.77], [0.0, 0.0, 20.59], [3.21, 3.21, 20.59], [-4.02, 7.23, 21.4], [0.81, 4.02, 21.4], [4.04, 4.04, 22.98], [-0.82, 7.25, 22.98], [0.01, 3.21, 23.8], [-3.22, 6.42, 23.82], [2.39, 2.4, 24.57], [0.82, 5.6, 24.57], [4.05, 5.56, 26.24], [-0.84, 8.78, 26.28], [-6.36, 6.37, 26.89], [3.16, 3.18, 26.86], [-4.09, 7.35, 27.75], [0.77, 4.05, 27.74], [-2.36, 5.57, 6.94], [-0.86, 2.36, 6.94], [-0.08, 6.48, 7.91], [-3.14, 3.27, 7.91], [2.39, 7.26, 8.49], [0.81, 10.47, 8.48], [-2.38, 4.05, 10.17], [-0.83, 0.84, 10.18], [-0.01, 9.62, 10.96], [3.21, 6.41, 10.96], [2.39, 8.81, 11.78], [-5.6, 5.6, 11.78], [-2.39, 5.6, 13.36], [-0.81, 2.39, 13.36], [0.0, 6.42, 14.17], [3.21, 9.63, 14.17], [2.39, 7.23, 14.98], [0.81, 10.44, 14.98], [-2.39, 4.02, 16.57], [5.6, 7.23, 16.57], [0.0, 9.63, 17.38], [3.21, 6.42, 17.38], [2.39, 8.81, 18.19], [-5.6, 5.6, 18.19], [-2.39, 5.6, 19.77], [-0.81, 2.39, 19.77], [0.0, 6.42, 20.59], [3.21, 9.63, 20.59], [2.39, 7.23, 21.4], [0.81, 10.44, 21.4], [-2.39, 4.04, 22.97], [-0.82, 0.83, 22.97], [0.01, 9.64, 23.83], [3.2, 6.43, 23.8], [2.39, 8.81, 24.58], [-5.59, 5.6, 24.58], [-2.37, 5.55, 26.23], [-0.82, 2.33, 26.21], [0.02, 6.37, 26.85], [3.2, 9.56, 26.88], [2.35, 7.22, 27.73], [0.99, 10.53, 27.76], [4.03, 6.17, 40.89], [1.89, 6.17, 41.06], [1.88, 6.17, 38.9], [4.03, 6.17, 38.92], [4.02, 6.17, 36.83], [1.89, 6.17, 36.8], [1.88, 6.17, 34.69], [4.02, 6.17, 34.73], [4.01, 6.18, 32.61], [1.88, 6.17, 32.58], [1.9, 6.2, 30.54], [4.04, 6.16, 30.51], [-0.25, 1.89, 40.89], [4.03, 8.31, 41.06], [4.02, 8.31, 38.9], [-0.25, 1.89, 38.92], [-0.26, 1.9, 36.83], [4.03, 8.31, 36.8], [4.02, 8.31, 34.68], [-0.26, 1.89, 34.72], [-0.25, 1.91, 32.59], [4.03, 8.31, 32.58], [4.02, 8.32, 30.57], [-0.26, 1.88, 30.47], [1.89, 4.03, 40.89], [-0.25, 4.03, 41.06], [-0.25, 4.03, 38.9], [1.89, 4.03, 38.92], [1.88, 4.03, 36.83], [-0.25, 4.03, 36.8], [-0.26, 4.03, 34.68], [1.88, 4.03, 34.73], [1.86, 4.03, 32.61], [-0.26, 4.03, 32.57], [-0.24, 4.02, 30.52], [1.92, 4.03, 30.53], [-0.25, 10.45, 40.89], [4.03, 4.03, 41.06], [4.02, 4.03, 38.9], [-0.25, 10.45, 38.92], [-0.26, 10.45, 36.83], [4.03, 4.03, 36.8], [4.02, 4.03, 34.7], [-0.26, 10.45, 34.73], [-0.25, 10.45, 32.64], [4.02, 4.03, 32.61], [4.02, 4.03, 30.62], [-0.31, 10.45, 30.56], [-4.53, 6.17, 40.89], [6.17, 6.17, 41.06], [6.16, 6.17, 38.9], [-4.53, 6.17, 38.92], [-4.53, 6.17, 36.83], [6.16, 6.17, 36.8], [6.16, 6.18, 34.7], [-4.53, 6.17, 34.73], [-4.54, 6.16, 32.62], [6.16, 6.18, 32.59], [6.15, 6.17, 30.58], [-4.55, 6.13, 30.57], [-2.39, 8.31, 40.89], [1.89, 1.89, 41.06], [1.88, 1.89, 38.9], [-2.39, 8.31, 38.92], [-2.39, 8.31, 36.83], [1.89, 1.89, 36.8], [1.88, 1.89, 34.69], [-2.39, 8.31, 34.73], [-2.41, 8.3, 32.63], [1.88, 1.89, 32.59], [-4.51, 8.29, 30.56], [-2.37, 8.32, 30.52], [1.89, 8.31, 40.89], [-0.25, 8.31, 41.06], [-0.25, 8.31, 38.9], [1.89, 8.31, 38.92], [1.88, 8.31, 36.83], [-0.25, 8.31, 36.8], [-0.26, 8.31, 34.7], [1.89, 8.31, 34.73], [1.89, 8.31, 32.62], [-0.26, 8.3, 32.6], [-0.27, 8.31, 30.61], [1.86, 8.33, 30.55], [-2.39, 4.03, 40.89], [1.89, 10.45, 41.06], [1.88, 10.45, 38.9], [-2.39, 4.03, 38.92], [-2.39, 4.03, 36.83], [1.89, 10.45, 36.8], [1.88, 10.45, 34.7], [-2.39, 4.03, 34.72], [-2.39, 4.03, 32.58], [1.88, 10.44, 32.6], [1.87, 10.44, 30.55], [-2.39, 4.03, 30.42], [-0.25, 6.17, 40.89], [-2.39, 6.17, 41.06], [-2.39, 6.17, 38.9], [-0.25, 6.17, 38.92], [-0.26, 6.17, 36.83], [-2.39, 6.17, 36.8], [-2.39, 6.17, 34.69], [-0.25, 6.17, 34.72], [-0.25, 6.15, 32.6], [-2.39, 6.16, 32.58], [-2.4, 6.17, 30.58], [-0.26, 6.19, 30.46]], "relaxed_positions_A": [[4.05, 5.57, 6.94], [-0.86, 8.78, 6.94], [6.34, 6.48, 7.91], [-3.14, 9.69, 7.91], [-4.03, 7.26, 8.49], [0.81, 4.05, 8.48], [4.04, 4.05, 10.17], [-0.83, 7.26, 10.18], [-0.01, 3.21, 10.96], [-3.2, 6.41, 10.96], [2.39, 2.39, 11.78], [0.81, 5.6, 11.78], [4.02, 5.6, 13.36], [-0.81, 8.81, 13.36], [0.0, 0.0, 14.17], [3.21, 3.21, 14.17], [-4.02, 7.23, 14.98], [0.81, 4.02, 14.98], [4.02, 4.02, 16.57], [-0.81, 7.23, 16.57], [0.0, 3.21, 17.38], [-3.21, 6.42, 17.38], [2.39, 2.39, 18.19], [0.81, 5.6, 18.19], [4.02, 5.6, 19.77], [-0.81, 8.81, 19.77], [0.0, 0.0, 20.59], [3.21, 3.21, 20.59], [-4.02, 7.23, 21.4], [0.81, 4.02, 21.4], [4.03, 4.03, 22.98], [-0.82, 7.24, 22.98], [0.01, 3.2, 23.79], [-3.21, 6.41, 23.8], [2.4, 2.39, 24.58], [0.82, 5.59, 24.57], [4.06, 5.57, 26.25], [-0.85, 8.8, 26.27], [-6.37, 6.39, 26.91], [3.17, 3.19, 26.89], [-4.1, 7.36, 27.77], [0.79, 4.07, 27.71], [-2.36, 5.57, 6.94], [-0.86, 2.36, 6.94], [-0.08, 6.48, 7.91], [-3.14, 3.27, 7.91], [2.39, 7.26, 8.49], [0.81, 10.47, 8.48], [-2.38, 4.05, 10.17], [-0.83, 0.84, 10.18], [-0.01, 9.62, 10.96], [3.21, 6.41, 10.96], [2.39, 8.81, 11.78], [-5.6, 5.6, 11.78], [-2.39, 5.6, 13.36], [-0.81, 2.39, 13.36], [0.0, 6.42, 14.17], [3.21, 9.63, 14.17], [2.39, 7.23, 14.98], [0.81, 10.44, 14.98], [-2.39, 4.02, 16.57], [5.6, 7.23, 16.57], [0.0, 9.63, 17.38], [3.21, 6.42, 17.38], [2.39, 8.81, 18.19], [-5.6, 5.6, 18.19], [-2.39, 5.6, 19.77], [-0.81, 2.39, 19.77], [0.0, 6.42, 20.59], [3.21, 9.63, 20.59], [2.39, 7.23, 21.4], [0.81, 10.44, 21.4], [-2.38, 4.02, 22.97], [-0.82, 0.82, 22.97], [0.01, 9.63, 23.83], [3.21, 6.42, 23.81], [2.4, 8.8, 24.59], [-5.6, 5.6, 24.6], [-2.37, 5.56, 26.2], [-0.82, 2.34, 26.2], [0.01, 6.38, 26.86], [3.21, 9.58, 26.87], [2.33, 7.25, 27.72], [1.0, 10.55, 27.75], [4.02, 6.17, 40.87], [1.88, 6.18, 41.05], [1.88, 6.18, 38.88], [4.02, 6.18, 38.9], [4.02, 6.18, 36.81], [1.88, 6.18, 36.78], [1.88, 6.18, 34.69], [4.02, 6.18, 34.72], [3.99, 6.19, 32.64], [1.88, 6.19, 32.58], [1.91, 6.23, 30.55], [4.03, 6.18, 30.51], [-0.26, 1.9, 40.87], [4.02, 8.32, 41.05], [4.02, 8.31, 38.88], [-0.26, 1.9, 38.9], [-0.26, 1.9, 36.81], [4.02, 8.32, 36.78], [4.01, 8.32, 34.69], [-0.26, 1.9, 34.72], [-0.23, 1.92, 32.62], [4.03, 8.33, 32.57], [4.03, 8.34, 30.58], [-0.27, 1.9, 30.49], [1.88, 4.04, 40.87], [-0.26, 4.04, 41.05], [-0.26, 4.04, 38.88], [1.88, 4.04, 38.9], [1.88, 4.04, 36.81], [-0.26, 4.04, 36.78], [-0.25, 4.04, 34.68], [1.88, 4.04, 34.72], [1.86, 4.05, 32.62], [-0.27, 4.04, 32.57], [-0.23, 4.03, 30.53], [1.91, 4.04, 30.55], [-0.26, 10.45, 40.87], [4.02, 4.04, 41.05], [4.02, 4.04, 38.88], [-0.26, 10.45, 38.9], [-0.26, 10.46, 36.81], [4.02, 4.04, 36.78], [4.01, 4.04, 34.7], [-0.27, 10.46, 34.73], [-0.24, 10.47, 32.65], [4.02, 4.04, 32.58], [4.01, 4.04, 30.61], [-0.31, 10.45, 30.57], [-4.54, 6.17, 40.87], [6.16, 6.18, 41.05], [6.16, 6.18, 38.88], [-4.54, 6.18, 38.9], [-4.54, 6.18, 36.81], [6.16, 6.18, 36.78], [6.16, 6.17, 34.7], [-4.54, 6.18, 34.73], [-4.55, 6.16, 32.63], [6.14, 6.19, 32.58], [6.14, 6.19, 30.59], [-4.56, 6.14, 30.58], [-2.4, 8.31, 40.87], [1.88, 1.9, 41.05], [1.88, 1.9, 38.88], [-2.4, 8.31, 38.9], [-2.4, 8.32, 36.81], [1.88, 1.9, 36.78], [1.88, 1.9, 34.69], [-2.4, 8.31, 34.73], [-2.43, 8.31, 32.64], [1.88, 1.89, 32.58], [-4.5, 8.28, 30.55], [-2.38, 8.32, 30.52], [1.88, 8.31, 40.87], [-0.26, 8.32, 41.05], [-0.26, 8.31, 38.88], [1.88, 8.31, 38.9], [1.88, 8.32, 36.81], [-0.26, 8.32, 36.78], [-0.26, 8.32, 34.69], [1.88, 8.32, 34.73], [1.88, 8.32, 32.63], [-0.27, 8.31, 32.59], [-0.29, 8.31, 30.62], [1.86, 8.35, 30.56], [-2.4, 4.04, 40.87], [1.88, 10.46, 41.05], [1.88, 10.45, 38.88], [-2.4, 4.04, 38.9], [-2.4, 4.04, 36.81], [1.88, 10.45, 36.78], [1.87, 10.46, 34.7], [-2.4, 4.04, 34.72], [-2.41, 4.04, 32.62], [1.88, 10.45, 32.59], [1.84, 10.44, 30.55], [-2.39, 4.04, 30.45], [-0.26, 6.17, 40.87], [-2.4, 6.18, 41.05], [-2.4, 6.18, 38.88], [-0.26, 6.18, 38.9], [-0.26, 6.18, 36.81], [-2.4, 6.18, 36.78], [-2.4, 6.18, 34.69], [-0.26, 6.18, 34.72], [-0.23, 6.15, 32.62], [-2.39, 6.17, 32.57], [-2.41, 6.16, 30.59], [-0.27, 6.2, 30.48]], "largest_force_eV_per_A": 0.034}, "notes_on_the_results": {"warnings": ["The Fermi level has reached r²SCAN's own conduction band, whose carriers hold it back, so the barriers are less sure. The edges are read just behind the relaxed atoms.", "A negative barrier's size isn't reliable, since the edges were corrected after the charge had settled, and the k-mesh misses the band's extremum. It means that there is little or no barrier, and that the other is about the gap."]}, "run_times": ["structure search with the learned potential PET-MAD and D3 (192 atoms): 267 s on 16 vCPUs (AMD EPYC).", "r²SCAN+rVV10 potentials and edges of a bulk crystal in our DFT code (12 atoms): 9 s on 16 vCPUs (AMD EPYC).", "HSE06 band edges of a bulk crystal in our DFT code (12 atoms): 16 s on 16 vCPUs (Intel Xeon).", "r²SCAN+rVV10 relaxation of a slab in our DFT code, 3 runs (84 to 192 atoms): 120 to 575 s each on 16 vCPUs (Intel Xeon).", "r²SCAN+rVV10 single point of a slab in our DFT code (192 atoms): 305 s on 60 vCPUs (Intel Xeon).", "r²SCAN+rVV10 single point of a slab in our DFT code, 2 runs (84 to 108 atoms): 137 to 227 s each on 16 vCPUs (Intel Xeon)."]}